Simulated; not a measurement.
{"formula": "Fr2NbBr4Cl2", "space_group": "I4/mmm", "property": "orbital make-up of the electronic states", "method": {"name": "r²SCAN+rVV10, with Löwdin's projections of the states", "program": "our DFT code", "known_error": "In our tests on 61 crystals, our DFT code and VASP agreed within 0.05 eV on a centre and 1 point on a share nine times in ten, but another choice of orbitals often changes a share by 10 to 60% of itself, and typically moves a centre by 0.1 eV, or by 0.3 for an early metal's d and 0.7 for a metal's p."}, "notes": ["Our DFT code projects the states on free atoms' orbitals, made orthogonal by Löwdin's method, and our own script averages over energy, so counts and shares are approximate.", "A shell's centre is the mean energy of the middle 80% of its filled states, over all its element's atoms, and its marks are the means around their 10% and 90% points. Its count includes its share of the bonds, so a formally empty shell has one too.", "Energies are from the valence-band top, and states are counted down to −17 eV. A shell may have gaps between its marks, so its centre is a mean and needn't be a level. Weight in a distant band can pull a mark far out, and the centre too.", "The shares of the highest filled and the lowest empty state are means over any states that are degenerate with them. Those within 0.3 eV can differ, since a flatter band nearby can outweigh that state.", "The rest of the states lies in shells that aren't named, such as most elements' outer s, or in no orbital, as between the atoms. Most metals' empty p shells aren't projected on, so their neighbours' counts and shares take in part of that weight.", "These states are calculated without spin–orbit coupling, which would split Br 4p.", "The remaining notes are on the crystal's structure and ground state.", "Nearly all the compounds of Fr from which the hull is built are copies of like elements' compounds, so a missing competing phase is likelier than usual.", "Without a U, the gap in r²SCAN+rVV10 of a compound with moments on an open d shell can be several times too narrow.", "r²SCAN+rVV10 can choose the wrong magnetic order, or give one to a crystal that really has none."], "values": {"filled_shells": {"Nb 4d": {"electrons_per_atom": 3.6, "centre_eV": null, "lower_mark_eV": null, "upper_mark_eV": -0.1}, "Br 4p": {"electrons_per_atom": 5.5, "centre_eV": -2.88, "lower_mark_eV": -4.4, "upper_mark_eV": -2.0}, "Cl 3p": {"electrons_per_atom": 5.4, "centre_eV": -3.96, "lower_mark_eV": -5.3, "upper_mark_eV": -2.4}}, "shares_within_0.3_eV_of_the_valence_band_top_percent": {"Nb 4d": 66, "Br 4p": 30, "the rest": 4}, "shares_within_0.3_eV_of_the_conduction_band_bottom_percent": {"Nb 4d": 73, "Cl 3p": 13, "Br 4p": 10, "the rest": 5}, "shares_of_the_highest_filled_state_percent": {"Nb 4d": 64, "Br 4p": 33, "the rest": 2}, "shares_of_the_lowest_empty_state_percent": {"Nb 4d": 74, "Cl 3p": 11, "Br 4p": 7, "the rest": 7}}, "structure": {"cell": {"a": 7.677, "c": 10.427}, "sites": [["Fr", "4d", 0, 0.5, 0.25], ["Nb", "2a", 0, 0, 0], ["Br", "8h", 0.2403, 0.2403, 0], ["Cl", "4e", 0, 0, 0.229]], "relaxed_in": "r²SCAN+rVV10", "starting_structure": "a guess, made by putting other elements into another crystal's structure, with its cell estimated from like compounds, by learned potentials and a fit to DFT's volumes"}, "ground_state": {"method": "r²SCAN+rVV10", "program": "our DFT code", "energy_above_hull_meV_per_atom": 0, "magnetic_order": "antiferromagnetic"}, "notes_on_the_results": {"notes": ["Part of Nb 4d lies far down, among the s bands, which pull its lower mark down to −10.1 eV, and can pull its centre too, which comes out at −3.85 eV, so neither is given as a value."]}, "run_times": {"this_property": ["Our DFT code, r²SCAN+rVV10 single point with density of states (18 atoms, 48 k-points, 320-point k-mesh for the density of states, spin-polarised): 72 s on 16 vCPUs (Intel Xeon)."]}}